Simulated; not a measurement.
{"material": "R-3 CaSnO₃(0001) on P4/nmm Bi₂OS₂(001)", "family": "junctions of semiconductors and insulators", "design": {"substrate": "Bi2OS2", "film": "CaSnO3 R-3", "fit": 1}, "method": "One abrupt interface between two stoichiometric slabs in vacuum, at 0 K, with the film strained to the substrate. Indices are on the axes of each space group's standard setting. Each crystal was relaxed beforehand in r²SCAN+rVV10 in VASP. The learned potential PET-MAD ranked its faces and endings, and with D3 chose the arrangement, and but for magnetic metals and some other magnets set the film's thinning and inner displacements and each slab's far face, which DFT holds as they are. r²SCAN+rVV10 in our DFT code (PAW, 480 eV, dipole correction) relaxed up to 6 Å on each side of the interface, and the same atoms of each slab alone, for up to three pairs of endings. The values are those of the pair with the highest work of separation less the cost of its two cuts, which is the potential's less what the bare slabs gain in DFT. Band edges are those of the unstrained bulk crystals in HSE06, plus any spin–orbit shift, lined up by the atoms' potentials in each slab's middle, and followed to the interface along any field there. The spin–orbit shifts of Bi₂OS₂ are HSE06's own, on that build. They're how far the whole zone's edges move, against the mean potential, when the coupling is turned on. The spin–orbit shifts of CaSnO₃ are from r²SCAN in VASP.", "check_against_measurements": {"summary": "The valence offsets were compared with published measurements on 103 pairs, whatever face was measured, and the conduction offsets on 40, many of them derived from measured gaps. They were 0.91 and 0.93 eV off (root mean square). Half of the valence offsets were within 0.38 eV, but 19 missed by over 1 eV, and the worst by 3.9 eV. Sorted afterwards, those with a face that is said to be made neutral by a partly filled plane, or with a warning of a field, did no better than predicting no change, and those with a gap of over 6 eV were about 1.2 eV off. The work and the dipole are unchecked. About a fifth of the library was added after this comparison: most of its magnets, ordered alloys and semimetals, every crystal of over 24 atoms, and those with Pr, Nd or a noble gas.", "properties": {"valence offset": {"bar": "missed, with a mean error in a change of 0.92 eV, against a bar of 0.35 and 1.76 for predicting no change", "least_change_taken_as_resolved": "0.95 eV"}, "conduction offset": {"bar": "missed, with a mean error in a change of 0.70 eV, against a bar of 0.35 and 1.42 for predicting no change", "least_change_taken_as_resolved": "0.95 eV"}}}, "known_limit": "Our DFT code often warns that a k-mesh, which is shifted off Γ, lacks the crystal's symmetry. For 107 bulk crystals with that warning, the HSE06 gaps were within 0.1 eV of VASP's. Its effect on the slabs is untested.", "warnings": ["Nothing tests how far the two crystals would react in time, or whether this interface could be grown. Other faces, endings or oxygen contents can give very different values."], "caution": "Some of these results are doubtful; see the notes after them.", "substrate": {"formula": "Bi2OS2", "space_group": "P4/nmm", "lattice_lengths_A": [3.951, 3.951, 13.92], "face": "(001)", "cells_in_the_ending": 1, "outer_planes_before_relaxing": "S, Bi at 0.4 Å, S at 2.9 Å", "on_the_relaxed_bare_face": "each element's outermost atom lies at a depth of 0.0 Å for S, 0.3 Å for Bi and 5.4 Å for O", "hse06_gap_eV": 0.66, "r2scan_rvv10_gap_without_spin_orbit_coupling_eV": 1.16, "spin_orbit_coupling_included": true, "bare_ionisation_energy_eV": 5.41, "bare_electron_affinity_eV": 4.75}, "film": {"formula": "CaSnO3", "space_group": "R-3", "lattice_lengths_A": [5.504, 5.504, 15.254], "face": "(0001)", "cells_in_the_ending": 1, "outer_planes_before_relaxing": "Ca, O₃ at 0.9 Å, Sn at 1.9 Å, Sn at 2.3 Å", "on_the_relaxed_bare_face": "each element's outermost atom lies at a depth of 0.0 Å for Ca, 0.6 Å for O and 1.7 Å for Sn", "note": "The lattice lengths are the unstrained crystal's, and the bare levels the strained film's.", "hse06_gap_eV": 4.8, "r2scan_rvv10_gap_without_spin_orbit_coupling_eV": 3.74, "spin_orbit_coupling_included": true, "bare_ionisation_energy_eV": 5.24, "bare_electron_affinity_eV": 0.45}, "fit": "3 cells of CaSnO₃(0001) on 5 of Bi₂OS₂(001), with [1-210] along [110], in 78.0 Å² and 220 atoms; the film is strained by +1.5% and −2.3% in the plane and +0.4% along its normal", "values": {"valence_offset_eV": -0.61, "conduction_offset_eV": 3.52, "work_of_separation_J_per_m2": 0.41, "shortest_distance_across_A": 2.94, "interface_dipole_eV": -0.78, "alignment": "straddling (type I), with the lower conduction edge in Bi₂OS₂ and the higher valence edge in Bi₂OS₂"}, "standard_errors": {}, "definitions": {"valence_offset_eV": "The film's valence edge less the substrate's.", "conduction_offset_eV": "The film's conduction edge less the substrate's.", "work_of_separation_J_per_m2": "The energy to part the interface into two relaxed slabs, with the film still strained.", "shortest_distance_across_A": "The shortest distance between an atom of the substrate and one of the film.", "interface_dipole_eV": "How far joining raises the film's levels against the substrate's, from where a common vacuum level puts them."}, "search": ["the learned potential PET-MAD, with D3's dispersion, relaxed 32 placings, and has a work of separation of 0.49 J/m² for this one", "Bi₂OS₂ ends, before relaxing and in one cell of its face, in S, Bi at 0.4 Å, S at 2.9 Å", "CaSnO₃ ends, before relaxing and in one cell of its face, in Ca, O₃ at 0.9 Å, Sn at 1.9 Å, Sn at 2.3 Å"], "other_endings": [], "bonding": "shortest distance across 2.94 Å (Ca–S, the film's atom first); contacts within 1.17 times their covalent radii and 0.7 Å of both atoms' shortest: Ca–S 3.8 per nm² at 2.94–3.21 Å, Ca–Bi 5.1 per nm² at 3.41–3.72 Å", "structure": {"cell_A": [[3.951, 3.951, 0.0], [-11.852, 7.902, 0.0], [0.0, 0.0, 60.48]], "symbols": "S Bi S Bi O O Bi S Bi S S Bi S Bi O O Bi S Bi S S Bi S Bi O O Bi S Bi S S Bi S Bi O O Bi S Bi S S Bi S Bi O O Bi S Bi S S Bi S Bi O O Bi S Bi S S Bi S Bi O O Bi S Bi S S Bi S Bi O O Bi S Bi S S Bi S Bi O O Bi S Bi S S Bi S Bi O O Bi S Bi S Ca O O O Sn Sn O O O Ca Ca O O O Sn Sn O O O Ca Ca O O O Sn Sn O O O Ca Ca O O O Sn Sn O O O Ca Ca O O O Sn Sn O O O Ca Ca O O O Sn Sn O O O Ca Ca O O O Sn Sn O O O Ca Ca O O O Sn Sn O O O Ca Ca O O O Sn Sn O O O Ca Ca O O O Sn Sn O O O Ca Ca O O O Sn Sn O O O Ca Ca O O O Sn Sn O O O Ca", "substrate_atoms": 100, "positions_from_the_learned_potential_A": [[-7.9, 9.88, 7.01], [-5.93, 7.9, 7.35], [-5.93, 7.9, 9.84], [-7.9, 9.88, 11.17], [-7.9, 7.9, 12.43], [-5.93, 9.88, 12.43], [-5.93, 7.9, 13.68], [-7.9, 9.88, 15.03], [-7.9, 9.88, 17.54], [-5.93, 7.9, 17.9], [-7.9, 9.88, 20.88], [-5.93, 7.9, 21.24], [-5.93, 7.9, 23.74], [-7.9, 9.88, 25.09], [-7.9, 7.9, 26.35], [-5.93, 9.88, 26.35], [-5.93, 7.9, 27.6], [-7.91, 9.86, 28.95], [-7.95, 9.84, 31.44], [-6.07, 7.73, 31.72], [-3.95, 5.93, 7.01], [-1.98, 3.95, 7.35], [-1.97, 3.95, 9.84], [-3.95, 5.93, 11.17], [-3.95, 3.95, 12.43], [-1.98, 5.93, 12.43], [-1.98, 3.95, 13.68], [-3.95, 5.93, 15.03], [-3.95, 5.93, 17.54], [-1.98, 3.95, 17.9], [-3.95, 5.93, 20.88], [-1.98, 3.95, 21.24], [-1.98, 3.95, 23.74], [-3.95, 5.93, 25.09], [-3.95, 3.95, 26.35], [-1.98, 5.93, 26.35], [-1.98, 3.95, 27.6], [-3.96, 5.91, 28.98], [-3.96, 5.9, 31.47], [-1.82, 4.1, 31.74], [-7.9, 5.93, 7.01], [-1.98, 7.9, 7.35], [-5.93, 3.95, 9.84], [-7.9, 5.93, 11.17], [-3.95, 7.9, 12.43], [-5.93, 5.93, 12.43], [-1.98, 7.9, 13.68], [-7.9, 5.93, 15.03], [-7.9, 5.93, 17.54], [-1.98, 7.9, 17.9], [-7.9, 5.93, 20.88], [-1.98, 7.9, 21.24], [-1.98, 7.9, 23.74], [-7.9, 5.93, 25.09], [-3.95, 7.9, 26.35], [-5.93, 5.93, 26.35], [-1.98, 7.9, 27.6], [-7.94, 5.88, 28.97], [-8.02, 5.8, 31.44], [-2.02, 7.77, 31.81], [0.0, 1.98, 7.01], [-9.89, 7.9, 7.35], [-9.88, 7.9, 9.84], [-0.0, 1.98, 11.17], [0.0, 0.0, 12.43], [1.98, 1.98, 12.43], [-9.88, 7.9, 13.68], [-0.0, 1.98, 15.03], [-0.0, 1.98, 17.54], [-9.88, 7.9, 17.9], [-0.0, 1.98, 20.88], [-9.88, 7.9, 21.24], [-9.88, 7.9, 23.74], [-0.0, 1.98, 25.09], [0.0, 0.0, 26.35], [1.98, 1.98, 26.35], [-9.88, 7.9, 27.6], [0.03, 2.01, 28.94], [0.1, 2.12, 31.4], [-9.99, 7.8, 31.79], [0.0, 5.93, 7.01], [1.97, 3.95, 7.35], [1.98, 3.95, 9.84], [-0.0, 5.93, 11.17], [-0.0, 3.95, 12.43], [-1.98, 1.98, 12.43], [1.98, 3.95, 13.68], [-0.0, 5.93, 15.03], [-0.0, 5.93, 17.54], [1.98, 3.95, 17.9], [-0.0, 5.93, 20.88], [1.98, 3.95, 21.24], [1.98, 3.95, 23.74], [-0.0, 5.93, 25.09], [-0.0, 3.95, 26.35], [-1.98, 1.98, 26.35], [1.98, 3.95, 27.6], [0.04, 5.95, 28.91], [0.14, 6.04, 31.36], [2.14, 4.06, 31.76], [-6.73, 6.87, 53.47], [-4.71, 6.46, 52.79], [-4.2, 9.33, 52.79], [-1.95, 7.55, 52.79], [-4.52, 4.71, 51.76], [-3.61, 7.77, 51.55], [-3.44, 6.0, 50.48], [-3.93, 3.17, 50.47], [-6.15, 4.93, 50.48], [-6.68, 6.93, 49.52], [-4.46, 4.69, 48.64], [-7.7, 5.64, 47.7], [-1.94, 7.1, 47.7], [-5.03, 6.68, 47.69], [-3.6, 7.8, 46.72], [-6.65, 6.9, 46.34], [-6.49, 5.1, 45.36], [-3.04, 6.27, 45.36], [-5.21, 8.01, 45.37], [-4.46, 4.74, 44.41], [-3.59, 7.76, 43.54], [-1.56, 7.4, 42.59], [-5.01, 6.23, 42.59], [-2.84, 4.49, 42.58], [-1.4, 5.6, 41.61], [-4.45, 4.7, 41.23], [-4.3, 2.91, 40.25], [-6.11, 5.4, 40.26], [-3.02, 5.82, 40.26], [-3.57, 7.81, 39.3], [-6.63, 6.89, 38.42], [-4.6, 6.51, 37.48], [-4.13, 9.33, 37.52], [-1.9, 7.57, 37.48], [-4.43, 4.73, 36.39], [-3.53, 7.8, 36.2], [-3.38, 6.06, 35.13], [-3.85, 3.15, 35.16], [-6.11, 4.99, 35.2], [-1.38, 5.64, 34.42], [-1.46, 5.55, 53.47], [0.56, 5.14, 52.79], [-2.88, 4.06, 52.79], [-0.63, 2.28, 52.79], [0.75, 3.39, 51.76], [-2.3, 2.5, 51.55], [1.83, 4.68, 50.48], [1.34, 1.85, 50.47], [-0.88, 3.61, 50.48], [-1.41, 5.61, 49.52], [0.8, 3.37, 48.64], [-2.43, 4.32, 47.7], [-0.62, 1.84, 47.7], [0.23, 5.36, 47.69], [-2.28, 2.53, 46.72], [-1.38, 5.58, 46.34], [-1.23, 3.79, 45.36], [2.23, 4.96, 45.36], [-3.89, 2.75, 45.37], [0.8, 3.42, 44.41], [-2.27, 2.5, 43.54], [-0.24, 2.13, 42.59], [0.25, 4.91, 42.59], [2.43, 3.17, 42.58], [-0.09, 0.33, 41.61], [0.82, 3.39, 41.23], [0.97, 1.59, 40.25], [-0.84, 4.08, 40.26], [2.25, 4.5, 40.26], [-2.26, 2.55, 39.3], [-1.36, 5.57, 38.42], [0.69, 5.2, 37.51], [-2.81, 4.08, 37.49], [-0.58, 2.35, 37.52], [0.84, 3.44, 36.41], [-2.2, 2.53, 36.19], [2.0, 4.72, 35.23], [1.39, 1.85, 35.18], [-0.83, 3.69, 35.21], [0.02, 0.32, 34.41], [-0.14, 0.29, 53.47], [-9.98, 7.77, 52.79], [2.38, 2.74, 52.79], [-7.21, 8.87, 52.79], [-5.83, 9.98, 51.76], [-8.88, 9.08, 51.55], [-8.7, 7.31, 50.48], [-5.25, 8.43, 50.47], [-7.46, 10.2, 50.48], [-0.09, 0.34, 49.52], [-5.78, 9.96, 48.64], [2.83, 3.01, 47.7], [-7.21, 8.42, 47.7], [-10.3, 8.0, 47.69], [-8.87, 9.11, 46.72], [-0.06, 0.32, 46.34], [-7.81, 10.37, 45.36], [-8.3, 7.59, 45.36], [1.37, 1.43, 45.37], [-5.78, 10.0, 44.41], [-8.85, 9.08, 43.54], [-6.82, 8.71, 42.59], [-10.28, 7.54, 42.59], [-8.11, 5.8, 42.58], [-6.67, 6.92, 41.61], [-5.77, 9.97, 41.23], [-5.61, 8.18, 40.25], [-7.43, 10.66, 40.26], [-8.28, 7.14, 40.26], [-8.84, 9.13, 39.29], [-0.06, 0.32, 38.41], [-9.89, 7.82, 37.49], [2.47, 2.74, 37.5], [-7.17, 8.89, 37.48], [-5.75, 10.01, 36.41], [-8.81, 9.11, 36.19], [-8.61, 7.36, 35.18], [-5.13, 8.48, 35.18], [-7.42, 10.19, 35.15], [-6.56, 7.01, 34.51]], "relaxed_positions_A": [[-7.9, 9.88, 7.01], [-5.93, 7.9, 7.35], [-5.93, 7.9, 9.84], [-7.9, 9.88, 11.17], [-7.9, 7.9, 12.43], [-5.93, 9.88, 12.43], [-5.93, 7.9, 13.68], [-7.9, 9.88, 15.03], [-7.9, 9.88, 17.54], [-5.93, 7.9, 17.9], [-7.9, 9.88, 20.88], [-5.93, 7.9, 21.24], [-5.93, 7.9, 23.74], [-7.9, 9.88, 25.09], [-7.9, 7.9, 26.35], [-5.93, 9.88, 26.35], [-5.93, 7.9, 27.6], [-7.92, 9.84, 28.96], [-7.94, 9.83, 31.46], [-6.07, 7.72, 31.72], [-3.95, 5.93, 7.01], [-1.98, 3.95, 7.35], [-1.97, 3.95, 9.84], [-3.95, 5.93, 11.17], [-3.95, 3.95, 12.43], [-1.98, 5.93, 12.43], [-1.98, 3.95, 13.68], [-3.95, 5.93, 15.03], [-3.95, 5.93, 17.54], [-1.98, 3.95, 17.9], [-3.95, 5.93, 20.88], [-1.98, 3.95, 21.24], [-1.98, 3.95, 23.74], [-3.95, 5.93, 25.09], [-3.95, 3.95, 26.35], [-1.98, 5.93, 26.35], [-1.98, 3.95, 27.6], [-3.97, 5.91, 28.99], [-3.97, 5.91, 31.5], [-1.87, 4.05, 31.7], [-7.9, 5.93, 7.01], [-1.98, 7.9, 7.35], [-5.93, 3.95, 9.84], [-7.9, 5.93, 11.17], [-3.95, 7.9, 12.43], [-5.93, 5.93, 12.43], [-1.98, 7.9, 13.68], [-7.9, 5.93, 15.03], [-7.9, 5.93, 17.54], [-1.98, 7.9, 17.9], [-7.9, 5.93, 20.88], [-1.98, 7.9, 21.24], [-1.98, 7.9, 23.74], [-7.9, 5.93, 25.09], [-3.95, 7.9, 26.35], [-5.93, 5.93, 26.35], [-1.98, 7.9, 27.6], [-7.96, 5.88, 28.99], [-8.04, 5.81, 31.48], [-2.0, 7.77, 31.77], [0.0, 1.98, 7.01], [-9.89, 7.9, 7.35], [-9.88, 7.9, 9.84], [0.0, 1.98, 11.17], [0.0, 0.0, 12.43], [1.98, 1.98, 12.43], [-9.88, 7.9, 13.68], [0.0, 1.98, 15.03], [0.0, 1.98, 17.54], [-9.88, 7.9, 17.9], [0.0, 1.98, 20.88], [-9.88, 7.9, 21.24], [-9.88, 7.9, 23.74], [0.0, 1.98, 25.09], [0.0, 0.0, 26.35], [1.98, 1.98, 26.35], [-9.88, 7.9, 27.6], [0.03, 2.03, 28.94], [0.11, 2.16, 31.42], [-10.0, 7.8, 31.75], [0.0, 5.93, 7.01], [1.97, 3.95, 7.35], [1.98, 3.95, 9.84], [0.0, 5.93, 11.17], [0.0, 3.95, 12.43], [-1.98, 1.98, 12.43], [1.98, 3.95, 13.68], [0.0, 5.93, 15.03], [0.0, 5.93, 17.54], [1.98, 3.95, 17.9], [0.0, 5.93, 20.88], [1.98, 3.95, 21.24], [1.98, 3.95, 23.74], [0.0, 5.93, 25.09], [0.0, 3.95, 26.35], [-1.98, 1.98, 26.35], [1.98, 3.95, 27.6], [0.05, 5.96, 28.91], [0.15, 6.06, 31.37], [2.08, 3.99, 31.69], [-6.73, 6.87, 53.34], [-4.71, 6.46, 52.66], [-4.2, 9.33, 52.65], [-1.95, 7.55, 52.65], [-4.52, 4.71, 51.62], [-3.62, 7.77, 51.41], [-3.44, 6.0, 50.34], [-3.93, 3.17, 50.33], [-6.15, 4.93, 50.34], [-6.68, 6.93, 49.38], [-4.47, 4.7, 48.51], [-7.7, 5.65, 47.56], [-1.94, 7.11, 47.56], [-5.04, 6.68, 47.55], [-3.6, 7.8, 46.58], [-6.65, 6.9, 46.2], [-6.5, 5.11, 45.22], [-3.04, 6.28, 45.23], [-5.21, 8.02, 45.23], [-4.47, 4.74, 44.28], [-3.59, 7.77, 43.4], [-1.56, 7.4, 42.46], [-5.02, 6.23, 42.46], [-2.84, 4.49, 42.45], [-1.41, 5.61, 41.48], [-4.45, 4.71, 41.1], [-4.3, 2.91, 40.12], [-6.11, 5.4, 40.12], [-3.02, 5.82, 40.12], [-3.58, 7.82, 39.16], [-6.63, 6.89, 38.32], [-4.64, 6.52, 37.28], [-4.11, 9.35, 37.35], [-1.89, 7.53, 37.3], [-4.44, 4.73, 36.22], [-3.53, 7.81, 36.04], [-3.44, 6.08, 34.94], [-3.81, 3.17, 34.99], [-6.09, 4.95, 35.02], [-1.38, 5.65, 34.39], [-1.46, 5.56, 53.34], [0.56, 5.14, 52.66], [-2.89, 4.07, 52.65], [-0.63, 2.29, 52.65], [0.75, 3.4, 51.62], [-2.3, 2.5, 51.41], [1.83, 4.68, 50.34], [1.34, 1.85, 50.33], [-0.88, 3.62, 50.34], [-1.41, 5.61, 49.38], [0.8, 3.38, 48.51], [-2.44, 4.33, 47.56], [-0.63, 1.84, 47.56], [0.23, 5.37, 47.55], [-2.28, 2.53, 46.58], [-1.38, 5.59, 46.2], [-1.23, 3.79, 45.22], [2.23, 4.96, 45.23], [-3.9, 2.75, 45.23], [0.8, 3.42, 44.28], [-2.27, 2.5, 43.4], [-0.24, 2.13, 42.46], [0.25, 4.91, 42.46], [2.43, 3.17, 42.45], [-0.09, 0.34, 41.48], [0.81, 3.39, 41.1], [0.97, 1.6, 40.12], [-0.84, 4.08, 40.12], [2.25, 4.51, 40.12], [-2.26, 2.56, 39.18], [-1.35, 5.57, 38.3], [0.68, 5.21, 37.36], [-2.81, 4.11, 37.32], [-0.57, 2.36, 37.37], [0.85, 3.45, 36.27], [-2.19, 2.54, 36.06], [1.99, 4.74, 35.08], [1.41, 1.89, 35.01], [-0.81, 3.67, 35.06], [0.03, 0.32, 34.35], [-0.15, 0.29, 53.34], [-9.98, 7.78, 52.66], [2.38, 2.75, 52.65], [-7.22, 8.87, 52.65], [-5.83, 9.98, 51.62], [-8.88, 9.09, 51.41], [-8.71, 7.32, 50.34], [-5.25, 8.44, 50.33], [-7.47, 10.2, 50.34], [-0.1, 0.35, 49.38], [-5.78, 9.96, 48.51], [2.83, 3.01, 47.56], [-7.21, 8.43, 47.56], [-10.3, 8.0, 47.55], [-8.87, 9.12, 46.58], [-0.06, 0.32, 46.2], [-7.81, 10.38, 45.22], [-8.31, 7.6, 45.23], [1.37, 1.43, 45.23], [-5.78, 10.01, 44.28], [-8.86, 9.09, 43.4], [-6.83, 8.72, 42.46], [-10.28, 7.55, 42.46], [-8.11, 5.81, 42.45], [-6.67, 6.92, 41.48], [-5.77, 9.98, 41.1], [-5.62, 8.18, 40.12], [-7.43, 10.67, 40.12], [-8.29, 7.14, 40.12], [-8.85, 9.14, 39.17], [-0.07, 0.34, 38.3], [-9.91, 7.82, 37.32], [2.49, 2.75, 37.35], [-7.16, 8.85, 37.28], [-5.75, 10.02, 36.25], [-8.82, 9.12, 36.03], [-8.65, 7.38, 35.0], [-5.07, 8.54, 34.98], [-7.41, 10.14, 34.96], [-6.55, 7.03, 34.53]], "largest_force_eV_per_A": 0.046}, "notes_on_the_results": {"warnings": ["The comparison with measurements had no search of the whole zone, and took every spin–orbit shift from r²SCAN, so it doesn't test how the edges of Bi₂OS₂ are found here."]}, "run_times": ["structure search with the learned potential PET-MAD and D3 (220 atoms): 667 s on 16 vCPUs (AMD EPYC).", "r²SCAN+rVV10 potentials and edges of a bulk crystal in our DFT code, 2 runs (10 atoms): 5 to 6 s each on 16 vCPUs (AMD EPYC).", "HSE06 band edges of a bulk crystal in our DFT code, 2 runs (10 atoms): 9 to 25 s each on 16 vCPUs (AMD EPYC, Intel Xeon).", "r²SCAN+rVV10 relaxation of a slab in our DFT code, 3 runs (100 to 220 atoms): 92 to 3,620 s each on 16 vCPUs (AMD EPYC, Intel Xeon).", "r²SCAN+rVV10 single point of a slab in our DFT code, 3 runs (100 to 220 atoms): 50 to 383 s each on 16 vCPUs (AMD EPYC).", "HSE06 band edges of Bi₂OS₂, at listed points and over the zone, in our DFT code (10 atoms): 23 s on 16 vCPUs (Intel Xeon).", "HSE06 band edges of Bi₂OS₂ over the zone, without and with spin–orbit coupling, each started from r²SCAN, in our DFT code (10 atoms): 63 s on 16 vCPUs (Intel Xeon).", "HSE06 band edges of CaSnO₃, at listed points and over the zone, in our DFT code (10 atoms): 15 s on 16 vCPUs (AMD EPYC)."]}